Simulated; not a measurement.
{"formula": "Y2Pt5Ga4", "space_group": "Fmmm", "property": "Bader charges", "method": {"name": "r²SCAN, with Bader's analysis of the density", "program": "our DFT code", "known_error": "In our tests on over 100 crystals, our DFT code's and VASP's mean charges of an element differed by 0.01 e in the median, and by about 0.3 e at most, in perchlorates, where our DFT code's match a calculation with all the electrons."}, "notes": ["Sites are numbered by element in the order of the structure's list, and are given only where an element's atoms differ by 0.05 e or more.", "A Bader charge is not an oxidation state: in a salt it's usually smaller, and in an alloy it also counts how the atoms share the space.", "Our own script averages the atoms' charges, and gives any maximum of the density on a bond between two like atoms of a non-metal or metalloid to those atoms.", "Electrons between the atoms, as in an electride, count as an atom's unless the density has a maximum there.", "The values leave out spin–orbit coupling."], "structure": {"cell": {"a": 5.568, "b": 9.423, "c": 15.458}, "sites": [["Y", "8i", 0, 0, 0.3755], ["Pt", "4a", 0, 0, 0], ["Pt", "8e", 0.25, 0.25, 0], ["Pt", "8f", 0.25, 0.25, 0.25], ["Ga", "16m", 0, 0.1555, 0.1309]], "relaxed_in": "r²SCAN", "starting_structure": "a guess, made by putting other elements into a known structure and scaling its cell"}, "values": {"mean_charges_e": {"Y": 1.86, "Pt": -1.11, "Ga": 0.45}, "charges_of_unlike_sites_e": {"Pt1": -1.04, "Pt2": -0.99, "Pt3": -1.26}, "mean_basin_volumes_Å3": {"Y": 16.1, "Pt": 22.9, "Ga": 13.9}}, "ground_state": {"method": "r²SCAN", "program": "our DFT code", "energy_above_hull_meV_per_atom": 110, "magnetic_order": "none"}, "run_times": {"this_property": ["Our DFT code, r²SCAN single point with Bader charges (11 atoms, 448 k-points): 48 s on 4 vCPUs (AMD EPYC)."]}}